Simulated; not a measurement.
{"formula": "Ga4GeSe7", "space_group": "Pc", "property": "band gap", "method": {"name": "HSE06, without phonons or spin–orbit coupling, but for the values that name the coupling", "program": "dft", "known_error": "In our tests on 150 semiconductors to which it gave 1 to 4 eV, HSE06 missed the measured gap by 0.3 eV on average, and was up to about 1 eV too narrow in ionic ones."}, "notes": ["HSE06's band edges were sought on its k-mesh, at points where the ground state's bands lie at or near their edges, and where its own levels pointed to a narrower gap. So a place that symmetry doesn't fix is usually taken from those bands, and is only rough.", "In our tests on 16 gaps under 4 eV, HSE06 with the coupling was 0.2 eV narrower than measured on average, and it can be 1 eV narrower in an ionic crystal.", "Coordinates of k are in the reciprocal axes of the conventional cell."], "structure": {"cell": {"a": 7.518, "b": 6.708, "c": 13.027, "beta": 107.5}, "sites": [["Ga", "2a", 0, 0.0736, 0], ["Ga", "2a", 0.2557, 0.4226, 0.5081], ["Ga", "2a", 0.38, 0.2469, 0.2457], ["Ga", "2a", 0.5134, 0.0813, 0.0045], ["Ge", "2a", 0.8699, 0.3191, 0.2174], ["Se", "2a", 0.0972, 0.0465, 0.1953], ["Se", "2a", 0.2155, 0.2486, 0.9241], ["Se", "2a", 0.3642, 0.4154, 0.6967], ["Se", "2a", 0.4953, 0.2623, 0.4432], ["Se", "2a", 0.6185, 0.0487, 0.1997], ["Se", "2a", 0.7314, 0.2763, 0.9518], ["Se", "2a", 0.958, 0.2637, 0.4303]], "relaxed_in": "r²SCAN+rVV10", "starting_structure": "a guess, made by putting other elements into another crystal's structure, and relaxing or resizing it with learned potentials"}, "values": {"band_gap_eV": 2.58, "gap_type": "indirect, but nearly direct", "valence_top_at": "near k = (0.25, 0, −0.25)", "conduction_bottom_at": "Γ", "least_direct_gap_eV": 2.59, "least_direct_gap_at": "Γ", "band_gap_with_spin_orbit_eV": 2.53}, "ground_state": {"method": "r²SCAN+rVV10", "program": "dft", "energy_above_hull_meV_per_atom": 15, "band_gap_eV": 2.1, "magnetic_order": "none"}, "notes_on_the_results": {"notes": ["At their nearest, the two edges' k-points lie 0.22 Å⁻¹ apart.", "The gap with spin–orbit coupling is HSE06's, less the 0.05 eV that the coupling takes from the gap in r²SCAN on this structure."]}, "run_times": {"this_property": ["HSE06 single point with band energies (24 atoms, 18 k-points, bands at 8 k-points): 56 s on 32 vCPUs (AMD EPYC).", "r²SCAN single point (24 atoms, 18 k-points): 34 s on 4 vCPUs (Intel Xeon).", "r²SCAN single point (24 atoms, 72 k-points): 29 s on 16 vCPUs (AMD EPYC).", "r²SCAN single point with band energies, 2 runs (24 atoms, 18 k-points): 16 s (bands at 16 k-points) and 49 s (bands at 69 k-points) on 16 vCPUs (AMD EPYC).", "r²SCAN+SOC single point with band energies (24 atoms, 18 k-points, with a search for the band edges over many further k-points): 4.5 min on 16 vCPUs (AMD EPYC).", "Together these used 2.1 vCPU-hours.", "Of these, the runs added for a study of the band edges with spin–orbit coupling (methods run: r²SCAN, r²SCAN+SOC) used 99 vCPU-minutes.", "A calculation may also rest on runs that weren't added for it."]}}